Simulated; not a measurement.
{"formula": "Bi2MgHfO6", "space_group": "R3", "property": "band gap", "method": {"name": "HSE06, without phonons or spin–orbit coupling, but for the values that name the coupling", "program": "dft", "known_error": "In our tests on 56 compounds of Tl, Pb or Bi, HSE06 without spin–orbit coupling missed the measured gap by 0.5 eV on average, and was usually too wide."}, "notes": ["The change that spin–orbit coupling makes to the gap is from HSE06 made self-consistent with it.", "In our tests on 16 gaps under 4 eV, HSE06 with the coupling was 0.2 eV narrower than measured on average, and it can be 1 eV narrower in an ionic crystal.", "Coordinates of k are in the reciprocal axes of the conventional cell."], "values": {"band_gap_eV": 4.27, "gap_type": "indirect", "valence_top_at": "zone-boundary point k = (0, 0, 1.5)", "conduction_bottom_at": "zone-boundary point k = (0, 0.5, 1)", "least_direct_gap_eV": 4.34, "least_direct_gap_at": "zone-boundary point k = (0, 0.5, 1)", "band_gap_with_spin_orbit_eV": 3.81, "least_direct_gap_with_spin_orbit_eV": 3.87}, "structure": {"cell": {"a": 5.723, "c": 14.336}, "sites": [["Bi", "3a", 0, 0, 0], ["Bi", "3a", 0, 0, 0.4974], ["Mg", "3a", 0, 0, 0.7142], ["Hf", "3a", 0, 0, 0.2148], ["O", "9b", 0.0991, 0.3613, 0.7781], ["O", "9b", 0.1048, 0.7502, 0.2783]], "relaxed_in": "r²SCAN", "starting_structure": "a guess, made by putting other elements into a known structure and scaling its cell"}, "ground_state": {"method": "r²SCAN", "program": "dft", "energy_above_hull_meV_per_atom": 39, "band_gap_eV": 3.54, "band_gap_with_spin_orbit_eV": 3.07, "magnetic_order": "none"}, "run_times": {"this_property": ["HSE06 single point with band energies, 2 runs (10 atoms, bands at 4 k-points): 15 s (3×3×3 k-mesh) and 20 s (50 k-points) on 16 vCPUs (AMD EPYC).", "HSE06+SOC single point with band energies (10 atoms, 3×3×3 k-mesh, bands at 4 k-points): 2.1 min on 16 vCPUs (AMD EPYC).", "Together these used 43 vCPU-minutes."]}}